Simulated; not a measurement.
{"series": "On bare bixbyite In₂O₃(111), one In atom takes 3 Cl and then one CO after another", "what_changes": "their number", "about": "These values are gathered from the members' own records, and the series may have further members that aren't given here. A pair of members is compared in the methods that have both. The methods disagree on it if two put it in opposite orders, each by more than any stated margin, and it's otherwise too close to tell if one is within that margin. Signs are counted likewise. A percentage is null where the mean size is within the margin. Agreement between methods doesn't show that they're right.", "quantities": [{"quantity": "the energy of the whole removal from this site, in eV", "methods_and_checks": ["A model of a step in thermal atomic layer etching. Materials and reagents are varied systematically, so this pair needn't be a known or workable etch. Each value is the energy of its equation's right side less the left, so a large positive one is a very unfavourable step. What isn't in square brackets is a gas. Each gas is the one written molecule, though some would condense or form dimers, as those of Al and Ga do strongly. Plane-wave PAW DFT, with no zero-point terms. Learned potentials proposed the structures, r²SCAN+rVV10 converged them, and any other method is a single point on those. RPBE has no dispersion term, so can put a state that dispersion binds, as it does a large adsorbed molecule, far too high. This sort of step hasn't been checked against measurements on surfaces. With two or more ligands on the atom, one search alone can miss a far lower form. "], "members": [{"member": "1", "note": "[surface] + 3 HCl + CO → [vacancy, 3 H] + InCl₃(CO).", "r²SCAN+rVV10": -1.7, "HSE06-D3(BJ)": -1.81, "rev-vdW-DF2": -1.58, "RPBE": -1.7, "ωB97M-V": -1.67}, {"member": "2", "note": "[surface] + 3 HCl + 2 CO → [vacancy, 3 H] + InCl₃(CO)₂. Its own record lists a doubt.", "r²SCAN+rVV10": -2.03, "HSE06-D3(BJ)": -2.09, "rev-vdW-DF2": -1.82, "RPBE": -1.79, "ωB97M-V": -1.95}], "agreement": {"margin": 0.03, "all methods but RPBE": {"on_each_member's_sign": {"agree": 2, "disagree": 0}, "on_each_pair's_order": {"agree": 1, "disagree": 0}}, "all methods": {"on_each_member's_sign": {"agree": 2, "disagree": 0}, "on_each_pair's_order": {"agree": 1, "disagree": 0}}, "HSE06-D3(BJ) against r²SCAN+rVV10": {"on_each_member's_sign": {"agree": 2, "disagree": 0}, "on_each_pair's_order": {"agree": 1, "disagree": 0}, "mean_difference": -0.085, "mean_absolute_difference_as_percent_of_the_mean_size": 4.6, "mean_absolute_difference_in_changes_between_members_as_percent_of_their_mean_size": 15.2}, "rev-vdW-DF2 against r²SCAN+rVV10": {"on_each_member's_sign": {"agree": 2, "disagree": 0}, "on_each_pair's_order": {"agree": 1, "disagree": 0}, "mean_difference": 0.165, "mean_absolute_difference_as_percent_of_the_mean_size": 8.8, "mean_absolute_difference_in_changes_between_members_as_percent_of_their_mean_size": 27.3}, "ωB97M-V against r²SCAN+rVV10": {"on_each_member's_sign": {"agree": 2, "disagree": 0}, "on_each_pair's_order": {"agree": 1, "disagree": 0}, "mean_difference": 0.055, "mean_absolute_difference_as_percent_of_the_mean_size": 2.9, "mean_absolute_difference_in_changes_between_members_as_percent_of_their_mean_size": 15.2}, "RPBE against r²SCAN+rVV10": {"on_each_member's_sign": {"agree": 2, "disagree": 0}, "on_each_pair's_order": {"agree": 1, "disagree": 0}, "mean_difference": 0.12, "mean_absolute_difference_as_percent_of_the_mean_size": 6.4, "mean_absolute_difference_in_changes_between_members_as_percent_of_their_mean_size": 72.7}}}, {"quantity": "the energy of the whole removal from the bulk crystal, in eV", "methods_and_checks": ["A model of a step in thermal atomic layer etching. Materials and reagents are varied systematically, so this pair needn't be a known or workable etch. Each value is the energy of its equation's right side less the left, so a large positive one is a very unfavourable step. What isn't in square brackets is a gas. Each gas is the one written molecule, though some would condense or form dimers, as those of Al and Ga do strongly. Plane-wave PAW DFT, with no zero-point terms. Learned potentials proposed the structures, r²SCAN+rVV10 converged them, and any other method is a single point on those. RPBE has no dispersion term, so can put a state that dispersion binds, as it does a large adsorbed molecule, far too high. This sort of step hasn't been checked against measurements on surfaces. With two or more ligands on the atom, one search alone can miss a far lower form. "], "members": [{"member": "1", "note": "[In's share of the crystal] + 3 HCl + CO → InCl₃(CO) + 1.5 H₂O.", "r²SCAN+rVV10": -0.47, "HSE06-D3(BJ)": -0.67, "rev-vdW-DF2": -0.66, "RPBE": -1.39, "ωB97M-V": -0.49}, {"member": "2", "note": "[In's share of the crystal] + 3 HCl + 2 CO → InCl₃(CO)₂ + 1.5 H₂O. Its own record lists a doubt.", "r²SCAN+rVV10": -0.79, "HSE06-D3(BJ)": -0.95, "rev-vdW-DF2": -0.9, "RPBE": -1.47, "ωB97M-V": -0.77}], "agreement": {"margin": 0.03, "all methods but RPBE": {"on_each_member's_sign": {"agree": 2, "disagree": 0}, "on_each_pair's_order": {"agree": 1, "disagree": 0}}, "all methods": {"on_each_member's_sign": {"agree": 2, "disagree": 0}, "on_each_pair's_order": {"agree": 1, "disagree": 0}}, "HSE06-D3(BJ) against r²SCAN+rVV10": {"on_each_member's_sign": {"agree": 2, "disagree": 0}, "on_each_pair's_order": {"agree": 1, "disagree": 0}, "mean_difference": -0.18, "mean_absolute_difference_as_percent_of_the_mean_size": 28.6, "mean_absolute_difference_in_changes_between_members_as_percent_of_their_mean_size": 12.5}, "rev-vdW-DF2 against r²SCAN+rVV10": {"on_each_member's_sign": {"agree": 2, "disagree": 0}, "on_each_pair's_order": {"agree": 1, "disagree": 0}, "mean_difference": -0.15, "mean_absolute_difference_as_percent_of_the_mean_size": 23.8, "mean_absolute_difference_in_changes_between_members_as_percent_of_their_mean_size": 25.0}, "ωB97M-V against r²SCAN+rVV10": {"on_each_member's_sign": {"agree": 2, "disagree": 0}, "on_each_pair's_order": {"agree": 1, "disagree": 0}, "mean_difference": 0.0, "mean_absolute_difference_as_percent_of_the_mean_size": 3.2, "mean_absolute_difference_in_changes_between_members_as_percent_of_their_mean_size": 12.5}, "RPBE against r²SCAN+rVV10": {"on_each_member's_sign": {"agree": 2, "disagree": 0}, "on_each_pair's_order": {"agree": 1, "disagree": 0}, "mean_difference": -0.8, "mean_absolute_difference_as_percent_of_the_mean_size": 127.0, "mean_absolute_difference_in_changes_between_members_as_percent_of_their_mean_size": 75.0}}}]}